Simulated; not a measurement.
{"title": "B dissolved in ZrN, between its sites and at its vacancies", "series": ["B in conducting nitrides, at vacancies", "B in conducting nitrides, between the sites", "Light impurities in ZrN, at N vacancies", "Light impurities in ZrN, at Zr vacancies", "Light impurities in ZrN, between the sites"], "method": "Plane-wave PAW DFT in VASP 6.6.1, in a neutral periodic cell of the ideal crystal, of fixed size, with no spin–orbit coupling. The supercells have no spin, though PBEsol tested the guest's main structures for a moment. The learned potentials PET-OMat-S 1.0 and PET-MAD-S 1.6 proposed structures and shaped the optimiser's steps, and give none of the values. r²SCAN relaxed them with quicker settings: a coarse 2×2×2 k-mesh, a smearing of 0.2 eV, a cutoff of 400 eV, and softer PAW datasets, some with fewer semicore shells. Those also gave the guest's force constants, by central differences with the host held still. Its final energies are single points at 500 eV, with the recommended or harder datasets, on a 6×6×6 mesh in the coarse mesh's density (Harris's energy), extrapolated from a smearing of 0.1 eV to none. For those each structure was given any symmetry that it had within 0.1 Å, and stretched to those datasets' lattice, which was relaxed at 800 eV. r²SCAN+rVV10, PBEsol and RPBE gave single points at those structures on the coarse mesh, stretched to each one's own lattice (for r²SCAN+rVV10 only to first order, by the pressure), and take r²SCAN's correction for the mesh and its force constants. Each relaxed its own gases and elements.", "search": "Each potential relaxed the guest from starts all over the crystal and within 2.8 Å of each vacancy, and shook the lowest forms. Forms with a neighbour of another element in the vacancy, and the guest at that neighbour's site, were also sought. r²SCAN screened the unlike low ones by single points, and relaxed the likeliest. A lower form can be missed, and the guest meets no other defect or guest. Twenty random cases were searched again, harder and from another seed but with the same potentials. They gave no lower interstitial, and one trap that was 0.04 eV lower. ", "definitions": "A solution energy is that of putting one guest atom in the crystal, in the lowest form found, and is positive where that costs energy. It's static unless it has the zero-point energies, of the guest and the gas alone. At a vacancy the guest may take the empty site or lie beside it, and the removed atom joins its own pure element (N₂ gas; hexagonal close-packed Zr), so those energies are lower in a crystal that is poor in that element, and the sites are not for one equilibrium. A binding energy is that gained when an interstitial guest meets a vacancy that is already there. A solubility is the guests per host atom in equilibrium with 1 bar of each named gas, for an ideal gas and guests that don't meet. Above about −2 it only says how far the guest's activity must fall for the solution to be dilute, and any compound that the guest forms with the host would cap it. Values at a temperature count the guest's own harmonic vibrations and its equivalent places, but not the host's vibrations, expansion, melting or changes of phase, which can be worth a decade or two. A relaxation volume is the defect's swelling of the crystal at a fixed shape: the rise in the cell's pressure times its volume, over the bulk modulus for an even scaling of the perfect crystal. A free crystal's can differ much where the crystal is anisotropic or its atoms shift under pressure, and a small one even in sign. The strain energy is roughly what the even swelling would release, and hasn't been taken off.", "known_errors": "We found no sound measurement for this sort of guest and host, so these values are unchecked. In tests, a still finer mesh moved solution and binding energies by up to 0.07 eV (6%) in eight cases, harder datasets at 600 eV by up to 0.04 eV (1%) in six, and a self-consistent density moved five solution energies by up to 0.03 eV (1%). Seventeen metals' vacancies were within 3% of a second program's. The fine mesh's own correction can be 0.6 eV (20 to 60%), so the other methods, which borrow it, aren't wholly independent. The cell's size wasn't tested. Relaxation volumes come from the coarse mesh, and were up to 12% off for five interstitials, and probably about 20% for copper's vacancy, though one doubtful test gave 50%.", "host": {"name": "ZrN", "structure": "rock salt", "space_group": "Fm-3m (225)", "r²SCAN lattice constants, Å": [4.586, 4.586, 4.586], "r²SCAN bulk modulus, under a uniform stretch with no relaxation, GPa": 263, "supercell": "128 sites, about 13 Å or more from their images", "formation energy, eV per atom": {"r²SCAN": -1.94, "r²SCAN+rVV10": -2.03, "PBEsol": -1.94, "RPBE": -1.55}, "r²SCAN mean Bader charges, e": {"Zr": 1.96, "N": -1.96}}, "forms": {"as an interstitial": {"solution energy, eV": {"from α-rhombohedral B": {"static": {"r²SCAN": 3.57, "r²SCAN+rVV10": 3.64, "PBEsol": 3.91, "RPBE": 3.46}}, "from B₂H₆, leaving H₂": {"static": {"r²SCAN": 3.7, "r²SCAN+rVV10": 3.67, "PBEsol": 3.96, "RPBE": 3.59}, "with zero-point energies": {"r²SCAN": 3.38, "r²SCAN+rVV10": 3.36, "PBEsol": 3.66, "RPBE": 3.29}}}, "agreement": "r²SCAN, r²SCAN+rVV10, PBEsol and RPBE put the static solution energy from α-rhombohedral B from 3.46 to 3.91 eV, a spread of 13% of r²SCAN's value.", "log₁₀ of the solubility in this form": {"under B₂H₆ and H₂": {"100 °C": {"r²SCAN": -41.8, "r²SCAN+rVV10": -41.4, "PBEsol": -45.5, "RPBE": -40.6}, "400 °C": {"r²SCAN": -20.7, "r²SCAN+rVV10": -20.5, "PBEsol": -22.7, "RPBE": -20.0}, "800 °C": {"r²SCAN": -10.8, "r²SCAN+rVV10": -10.6, "PBEsol": -12.1, "RPBE": -10.4}}}, "r²SCAN's lowest form": {"form": "The guest is on a site of N, 0.07 Å from its centre. An atom of N (1.5 Å from the guest) lies off the sites, or shares one.", "guest's nearest atoms' distances, Å": {"N": [1.47]}, "guest's Bader charge, e": -0.78, "guest's Bader volume, Å³": 11.0, "quanta of the guest's vibrations, meV": [72, 72, 109], "relaxation volume, Å³": 13.7, "strain energy of the fixed cell, eV": 0.1, "atoms around the guest (x y z from it, Å)": "N 0.85 -0.85 -0.85; Zr -2.35 0.04 0.04; Zr -0.04 0.04 2.35; Zr -0.04 2.35 0.04; Zr -0.11 -2.38 0.11; Zr -0.11 0.11 -2.38; Zr 2.38 0.11 0.11; N 2.29 0.04 2.36; N -2.36 0.04 -2.29; N 2.29 2.36 0.04; N -0.04 2.36 -2.29; N -2.36 -2.29 0.04; N -0.04 -2.29 2.36; N -0.03 2.34 2.34; N -2.34 2.34 0.03; N -2.34 0.03 2.34; N -0.17 -2.40 -2.40; N 2.40 -2.40 0.17; N 2.40 0.17 -2.40"}}, "at the N vacancy": {"lone vacancy's formation energy, eV": {"r²SCAN": 3.48, "r²SCAN+rVV10": 3.66, "PBEsol": 3.41, "RPBE": 2.63}, "solution energy, with the making of the vacancy, eV": {"from α-rhombohedral B": {"static": {"r²SCAN": 2.31, "r²SCAN+rVV10": 2.47, "PBEsol": 2.68, "RPBE": 1.75}}, "from B₂H₆, leaving H₂": {"static": {"r²SCAN": 2.43, "r²SCAN+rVV10": 2.5, "PBEsol": 2.74, "RPBE": 1.89}, "with zero-point energies": {"r²SCAN": 2.11, "r²SCAN+rVV10": 2.18, "PBEsol": 2.42, "RPBE": 1.58}}}, "binding energy, eV": {"static": {"r²SCAN": 4.75, "r²SCAN+rVV10": 4.82, "PBEsol": 4.63, "RPBE": 4.34}, "with zero-point energies": {"r²SCAN": 4.75, "r²SCAN+rVV10": 4.83, "PBEsol": 4.64, "RPBE": 4.34}}, "agreement": "r²SCAN, r²SCAN+rVV10, PBEsol and RPBE put the static binding energy from 4.34 to 4.82 eV, a spread of 10% of r²SCAN's value.", "log₁₀ of the vacancies per host atom that would trap half of the guests": {"100 °C": {"r²SCAN": -63.6, "r²SCAN+rVV10": -64.6, "PBEsol": -62.1, "RPBE": -58.0}, "400 °C": {"r²SCAN": -35.0, "r²SCAN+rVV10": -35.6, "PBEsol": -34.2, "RPBE": -31.9}, "800 °C": {"r²SCAN": -21.7, "r²SCAN+rVV10": -22.1, "PBEsol": -21.2, "RPBE": -19.8}}, "in r²SCAN": {"form": "The guest is on a site of N, 0.0 Å from its centre.", "guest's nearest atoms' distances, Å": {"Zr": [2.3, 2.3, 2.3, 2.3, 2.3, 2.3]}, "guest's Bader charge, e": -2.08, "guest's Bader volume, Å³": 14.3, "quanta of the guest's vibrations, meV": [80, 80, 80], "relaxation volume, Å³": 4.9, "strain energy of the fixed cell, eV": 0.01, "atoms around the guest (x y z from it, Å)": "Zr -2.30 0.00 0.00; Zr 0.00 -2.30 0.00; Zr 0.00 0.00 2.30; Zr 0.00 0.00 -2.30; Zr 0.00 2.30 0.00; Zr 2.30 0.00 0.00; N 0.00 2.31 2.31; N 0.00 -2.31 -2.31; N 2.31 0.00 2.31; N 2.31 -2.31 0.00; N -2.31 0.00 -2.31; N -2.31 2.31 0.00; N 2.31 2.31 0.00; N 2.31 0.00 -2.31; N 0.00 2.31 -2.31; N -2.31 -2.31 0.00; N -2.31 0.00 2.31; N 0.00 -2.31 2.31"}}, "at the Zr vacancy": {"lone vacancy's formation energy, eV": {"r²SCAN": 2.6, "r²SCAN+rVV10": 2.85, "PBEsol": 3.43, "RPBE": 2.4}, "solution energy, with the making of the vacancy, eV": {"from α-rhombohedral B": {"static": {"r²SCAN": 4.85, "r²SCAN+rVV10": 5.0, "PBEsol": 4.96, "RPBE": 4.38}}, "from B₂H₆, leaving H₂": {"static": {"r²SCAN": 4.98, "r²SCAN+rVV10": 5.03, "PBEsol": 5.01, "RPBE": 4.52}, "with zero-point energies": {"r²SCAN": 4.67, "r²SCAN+rVV10": 4.73, "PBEsol": 4.71, "RPBE": 4.22}}}, "binding energy, eV": {"static": {"r²SCAN": 1.31, "r²SCAN+rVV10": 1.48, "PBEsol": 2.38, "RPBE": 1.47}, "with zero-point energies": {"r²SCAN": 1.31, "r²SCAN+rVV10": 1.48, "PBEsol": 2.37, "RPBE": 1.47}}, "agreement": "r²SCAN, r²SCAN+rVV10, PBEsol and RPBE put the static binding energy from 1.31 to 2.38 eV, a spread of 82% of r²SCAN's value.", "log₁₀ of the vacancies per host atom that would trap half of the guests": {"100 °C": {"r²SCAN": -17.9, "r²SCAN+rVV10": -20.2, "PBEsol": -32.3, "RPBE": -20.1}, "400 °C": {"r²SCAN": -10.1, "r²SCAN+rVV10": -11.3, "PBEsol": -18.0, "RPBE": -11.3}, "800 °C": {"r²SCAN": -6.4, "r²SCAN+rVV10": -7.2, "PBEsol": -11.4, "RPBE": -7.1}}, "in r²SCAN": {"form": "The guest lies 1.0 Å from the nearest site, which is one of Zr. Site with no atom of its own within 0.7 Å: Zr (1.0 Å from the guest).", "guest's nearest atoms' distances, Å": {"N": [1.52, 1.52, 1.52]}, "guest's Bader charge, e": 2.08, "guest's Bader volume, Å³": 2.7, "quanta of the guest's vibrations, meV": [74, 95, 95], "relaxation volume, Å³": -3.3, "strain energy of the fixed cell, eV": 0.01, "atoms around the guest (x y z from it, Å)": "N 1.33 -0.53 -0.53; N -0.53 1.33 -0.53; N -0.53 -0.53 1.33; Zr -0.57 1.77 1.77; Zr 1.77 -0.57 1.77; Zr 1.77 1.77 -0.57; N 1.74 1.74 1.74; N -0.59 -0.59 -2.98; N -0.59 -2.98 -0.59; N -2.98 -0.59 -0.59; Zr 1.66 -2.85 -0.58; Zr -2.85 1.66 -0.58; Zr 1.66 -0.58 -2.85; Zr -0.58 1.66 -2.85; Zr -2.85 -0.58 1.66; Zr -0.58 -2.85 1.66"}}}, "run_times": ["a perfect crystal, relaxed in r²SCAN in VASP, 4 runs (2 to 12 atoms): 53 to 417 s each on 32 vCPUs (AMD EPYC, Intel Xeon).", "a perfect crystal, relaxed in PBEsol in VASP, 3 runs (2 to 12 atoms): 59 to 209 s each on 32 vCPUs (AMD EPYC, Intel Xeon).", "a perfect crystal, relaxed in RPBE in VASP, 3 runs (2 to 12 atoms): 71 to 324 s each on 32 vCPUs (AMD EPYC).", "a perfect crystal, relaxed in r²SCAN+rVV10 in VASP, 3 runs (2 to 12 atoms): 97 to 400 s each on 32 vCPUs (AMD EPYC, Intel Xeon).", "a reference gas, relaxed in r²SCAN in VASP, with its vibrations, 3 runs (2 to 8 atoms): 197 to 926 s each on 16 vCPUs (AMD EPYC).", "a reference gas, relaxed in PBEsol in VASP, with its vibrations, 3 runs (2 to 8 atoms): 131 to 347 s each on 16 vCPUs (AMD EPYC).", "a reference gas, relaxed in RPBE in VASP, with its vibrations, 3 runs (2 to 8 atoms): 90 to 338 s each on 16 vCPUs (AMD EPYC).", "a reference gas, relaxed in r²SCAN+rVV10 in VASP, with its vibrations, 3 runs (2 to 8 atoms): 550 to 2,376 s each on 16 vCPUs (AMD EPYC).", "single points in r²SCAN and r²SCAN+rVV10 in VASP, with Bader charges by critic2, and r²SCAN's levels on the fine mesh, 8 runs (127 to 129 atoms): 4,235 to 13,441 s each on 32 vCPUs (AMD EPYC, Intel Xeon).", "a PBEsol single point in VASP, on the coarse mesh, 8 runs (127 to 129 atoms): 931 to 1,570 s each on 16 vCPUs (AMD EPYC).", "a RPBE single point in VASP, on the coarse mesh, 8 runs (127 to 129 atoms): 791 to 1,491 s each on 16 vCPUs (AMD EPYC, Intel Xeon).", "a search for forms and paths with the learned potential PET-OMat-S 1.0, which only proposes structures (129 atoms): 1,956 s on 8 vCPUs (AMD EPYC).", "a search for forms and paths with the learned potential PET-MAD-S 1.6, which only proposes structures (129 atoms): 2,039 s on 8 vCPUs (AMD EPYC).", "the choice of the next runs, with any further paths from the learned potential PET-OMat-S 1.0, 4 runs: 5 to 7 s each on 4 vCPUs (AMD EPYC).", "a r²SCAN single point in VASP, to screen a proposed structure, 36 runs (128 to 129 atoms): 739 to 1,852 s each on 16 vCPUs (AMD EPYC, Intel Xeon).", "a r²SCAN relaxation in VASP, with the guest's force constants, 3 runs (128 to 129 atoms): 2,934 to 3,979 s each on 32 vCPUs (AMD EPYC, Intel Xeon).", "a r²SCAN search for a saddle in VASP, with the guest's force constants and a descent to its ends, 2 runs (129 atoms): 6,657 to 8,046 s each on 32 vCPUs (AMD EPYC).", "PBEsol single points in VASP, with and without spin, 4 runs (128 to 129 atoms): 2,545 to 3,339 s each on 16 vCPUs (AMD EPYC, Intel Xeon).", "a search for single sites' forms with the learned potential PET-MAD-S 1.6, which only proposes structures, 2 runs (127 atoms): 425 to 513 s each on 4 vCPUs (AMD EPYC).", "a search for single sites' forms with the learned potential PET-OMat-S 1.0, which only proposes structures, 2 runs (127 atoms): 421 to 538 s each on 4 vCPUs (AMD EPYC).", "a r²SCAN relaxation in VASP, 2 runs (127 atoms): 2,337 to 2,758 s each on 32 vCPUs (AMD EPYC).", "a search for the guest's forms at a vacancy with the learned potential PET-OMat-S 1.0, which only proposes structures, 4 runs (128 atoms): 81 to 165 s each on 8 vCPUs (AMD EPYC, Intel Xeon).", "a search for the guest's forms at a vacancy with the learned potential PET-MAD-S 1.6, which only proposes structures, 2 runs (128 atoms): 104 to 193 s each on 8 vCPUs (AMD EPYC, Intel Xeon)."]}